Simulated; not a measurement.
{"property": "how strain changes a point defect's energies", "host": "α-Al2O3", "formula": "Al2O3", "defect": "a vacancy of O", "symbol": "v_O", "method": "Plane-wave PAW DFT, in a supercell of 190 sites with one k-point away from Γ, Gaussian smearing of 0.01 eV and no symmetry, at 0 K and without vibrations, dispersion or spin–orbit coupling. Each charge starts from its own lowest site, structure and spin, which a search of many sites, rebonded shapes and random moves had found in r²SCAN and HSE06, without strain and with an older build. HSE06 relaxed the atoms to 0.005 eV/Å without strain, and to 0.01 at each strain of the series. DD-r²SCAN and r²SCAN each moved the atoms again, without strain. Each method has its own lattice and elastic constants, and its cutoff's middle is 510 eV in HSE06, 570 eV in DD-r²SCAN and 570 eV in r²SCAN. DD-r²SCAN is a dielectric-dependent global hybrid on r²SCAN, whose 32.2% of exact exchange is the inverse of r²SCAN's optical permittivity. G₀W₀ gives only the slope of the host's gap, on r²SCAN's orbitals and lattice and among 4×4×4 k-points. Each relaxed cell was searched for lower electronic states, with an open shell's net spin held. A strained one starts from the unstrained structure and magnetic order, so another form may come lower under strain. Dipoles come from the stress less the perfect supercell's, averaged over the defect's own symmetry. Charged formation energies have Kumagai and Oba's correction, with r²SCAN's static permittivity and its slope in the strain. Their dipoles take the band edge's own slope, in place of the program's estimated offset.", "known_error": "Against measurements, and as a share of their mean size, HSE06 missed the volumes of 12 dopants in Si, Ge, GaAs and diamond by 20% on average, the pressure shifts of 16 levels in Si, Ge, GaAs and InP by 19%, and the traceless dipoles of 6 defects in Si and diamond by 26%, with every clear sign right. Most of those levels' shifts are largely the band's own. No other host was checked, and so no oxide or nitride.", "definitions": "Strain and stress are positive in tension. The conventional cell's a lies along x and its b in the plane of x and y, and tensors are listed as xx, yy, zz, yz, xz and xy. The elastic dipole is minus the formation energy's slope in the strain, with the atoms' chemical potentials fixed. The relaxation volume is that energy's slope in the pressure, where 1 Å³ is 6.24 meV/GPa. It's the crystal's change of volume at a fixed number of sites. An atom's listed neighbours are only its nearest, and may leave out bonds that are over about a tenth longer. So these volumes and the series leave out the new site that a vacancy's atom may take elsewhere, which its formation volume and enthalpy would include. A charged defect's values depend on where its electrons go, and have the Fermi level tied to the valence band's top unless they name the conduction band. Where a strain splits either edge, dipoles and slopes take its mean, while the series takes the highest valence state and the lowest conduction one. Under biaxial strain the crystal is a film on the named plane with a free face, and under uniaxial stress a bar along the named direction with free sides, both by linear elasticity. Slopes are for the printed orientation under each equivalent plane or direction. The series takes at each sign the one that lowers the energy most, as if the defect could turn. Each charge is oriented and turned by itself, so the difference of two charges' printed slopes needn't be a level's. The values hold only for the printed form and its copies under the host's symmetry. Any form on an unlike site or along an unlike bond wasn't strained, though it can lie close in energy and have slopes of the other sign.", "notes": ["By the search it can also take the charge -2, at which it wasn't strained.", "All the methods share a supercell and k-point that needn't have the host's symmetry. Where an unpaired electron has nearly equal orbitals to choose from, that can pick one or turn the dipole."], "host_crystal": {"space_group": "R-3c", "a_b_c_Å": {"HSE06": [4.753, 4.753, 12.98], "DD-r²SCAN": [4.719, 4.719, 12.89], "r²SCAN": [4.759, 4.759, 12.996]}, "volume_per_atom_Å3": {"HSE06": 8.46, "DD-r²SCAN": 8.29, "r²SCAN": 8.5}, "bulk_modulus_GPa": {"HSE06": 258, "DD-r²SCAN": 277, "r²SCAN": 255}, "elastic_constants_in_HSE06_GPa": {"C11": 500, "C12": 166, "C13": 121, "C14": 21, "C24": -21, "C33": 503, "C44": 150, "C56": 21, "C66": 167}, "band_gap_eV": {"HSE06": 8.17, "DD-r²SCAN": 10.51, "r²SCAN": 7.15}, "gap_under_pressure_meV_per_GPa": {"HSE06": 51.3, "DD-r²SCAN": 50.2, "r²SCAN": 49.6, "G₀W₀": 56.8}, "dipole_to_add_per_unit_charge_for_the_conduction_band_in_HSE06_eV": [17.6, 17.6, 5.3, 0.0, 0.0, 0.0]}, "states": [{"charge": 2, "net_spin_μB": 0, "structure_in_HSE06": {"point_group_within_0.1_Å": "2", "in_words": "A site of O, which in the perfect crystal has 4 neighbours at a mean 1.91 Å, is empty, with 4 Al at 2.15 Å from its middle.", "nearest_atoms_Å": ["Al -1.06 1.58 -1.00", "Al -1.06 -1.58 1.00", "Al 1.59 0.01 -1.45", "Al 1.59 -0.02 1.45"]}, "elastic_dipole_eV": {"HSE06": [1.2, 0.6, 16.0, -3.8, 0.0, 0.0], "DD-r²SCAN": [1.2, 0.5, 16.3, -4.0, 0.0, 0.0], "r²SCAN": [1.2, 0.7, 16.3, -3.7, 0.0, 0.0]}, "relaxation_volume_Å3": {"HSE06": 3.9, "DD-r²SCAN": 3.7, "r²SCAN": 4.0}, "relaxation_volume_with_the_Fermi_level_at_the_conduction_band_Å3": {"HSE06": 20.3, "DD-r²SCAN": 19.8, "r²SCAN": 19.9}, "slopes_of_the_formation_energy": {"meV_per_%_of_biaxial_strain": {"(0 0 1)": {"HSE06": 60, "DD-r²SCAN": 61, "r²SCAN": 58}}, "meV_per_%_of_strain_under_uniaxial_stress": {"[1 0 0]": {"HSE06": 10, "DD-r²SCAN": 10, "r²SCAN": 10}, "[0 1 0], [1 1 0]": {"HSE06": 26, "DD-r²SCAN": 28, "r²SCAN": 26}}}}, {"charge": 1, "net_spin_μB": 1, "structure_in_HSE06": {"point_group_within_0.04_Å": "2", "in_words": "A site of O, which in the perfect crystal has 4 neighbours at a mean 1.91 Å, is empty, with 4 Al at 1.97 to 2.07 Å from its middle. The largest moments, in μB, are 0.19 on Al, 0.19 on Al, 0.11 on Al and 0.11 on Al.", "nearest_atoms_Å": ["Al -0.98 1.45 -0.91", "Al -0.98 -1.45 0.91", "Al 1.53 -0.01 1.39", "Al 1.53 0.01 -1.39"]}, "elastic_dipole_eV": {"HSE06": [-0.7, -2.3, 6.3, -1.0, 0.0, 0.0], "DD-r²SCAN": [-0.8, -2.5, 6.3, -1.0, 0.0, 0.0], "r²SCAN": [-0.7, -2.3, 6.5, -1.0, 0.0, 0.0]}, "relaxation_volume_Å3": {"HSE06": 0.8, "DD-r²SCAN": 0.7, "r²SCAN": 0.8}, "relaxation_volume_with_the_Fermi_level_at_the_conduction_band_Å3": {"HSE06": 9.0, "DD-r²SCAN": 8.7, "r²SCAN": 8.8}, "slopes_of_the_formation_energy": {"meV_per_%_of_biaxial_strain": {"(0 0 1)": {"HSE06": 60, "DD-r²SCAN": 63, "r²SCAN": 60}}, "meV_per_%_of_strain_under_uniaxial_stress": {"[1 0 0]": {"HSE06": 9, "DD-r²SCAN": 9, "r²SCAN": 9}, "[0 1 0], [1 1 0]": {"HSE06": 27, "DD-r²SCAN": 29, "r²SCAN": 27}}}}, {"charge": 0, "net_spin_μB": 0, "structure_in_HSE06": {"point_group_within_0.1_Å": "2", "in_words": "A site of O, which in the perfect crystal has 4 neighbours at a mean 1.91 Å, is empty, with 2 Al at 1.76 Å and 2 Al at 1.98 Å from its middle.", "nearest_atoms_Å": ["Al -0.88 -1.30 0.79", "Al -0.88 1.30 -0.79", "Al 1.47 0.00 -1.33", "Al 1.47 0.00 1.33"]}, "elastic_dipole_eV": {"HSE06": [-0.4, -3.2, -1.6, 0.9, 0.0, 0.0], "DD-r²SCAN": [-0.4, -3.3, -1.7, 1.0, 0.0, 0.0], "r²SCAN": [-0.4, -3.1, -1.4, 0.9, 0.0, 0.0]}, "relaxation_volume_Å3": {"HSE06": -1.1, "DD-r²SCAN": -1.0, "r²SCAN": -1.0}, "slopes_of_the_formation_energy": {"meV_per_%_of_biaxial_strain": {"(0 0 1)": {"HSE06": 28, "DD-r²SCAN": 30, "r²SCAN": 28}}, "meV_per_%_of_strain_under_uniaxial_stress": {"[1 0 0]": {"HSE06": -7, "DD-r²SCAN": -6, "r²SCAN": -6}, "[0 1 0], [1 1 0]": {"HSE06": 18, "DD-r²SCAN": 19, "r²SCAN": 18}}}}], "levels": [{"transition": "(+2/+1)", "above_the_valence_band_eV": {"HSE06": 3.46, "DD-r²SCAN": 4.44, "r²SCAN": 2.62}, "growth_of_its_distance_from_the_valence_band_meV_per_GPa": {"HSE06": -19, "DD-r²SCAN": -19, "r²SCAN": -20}, "growth_of_its_distance_from_the_conduction_band_meV_per_GPa": {"HSE06": 71, "DD-r²SCAN": 69, "r²SCAN": 70}}, {"transition": "(+1/0)", "above_the_valence_band_eV": {"HSE06": 4.05, "DD-r²SCAN": 5.23, "r²SCAN": 3.32}, "growth_of_its_distance_from_the_valence_band_meV_per_GPa": {"HSE06": -12, "DD-r²SCAN": -11, "r²SCAN": -12}, "growth_of_its_distance_from_the_conduction_band_meV_per_GPa": {"HSE06": 63, "DD-r²SCAN": 61, "r²SCAN": 61}}], "agreement_of_the_methods": "Each of the defect's volumes and slopes has 3 methods. Of the 17 that aren't close to zero, they agree on every sign, and their range is a median 5% of the largest size. They agree on the order of the charges' volumes.", "series_in_HSE06": {"hydrostatic_pressure": {"volume_change_%": [-1.5, 0.0, 1.5], "pressure_GPa": [3.99, 0.0, -3.74], "band_gap_eV": [8.369, 8.17, 7.973], "charge_+2": {"change_in_formation_energy_meV": [93, 0, -97], "the_same_at_the_conduction_band_meV": [491, 0, -491], "mean_distance_from_an_empty_site_of_O_to_its_neighbours_Å": [2.135, 2.151, 2.167]}, "charge_+1": {"change_in_formation_energy_meV": [17, 0, -23], "the_same_at_the_conduction_band_meV": [216, 0, -220], "mean_distance_from_an_empty_site_of_O_to_its_neighbours_Å": [2.002, 2.019, 2.035]}, "charge_0": {"change_in_formation_energy_meV": [-29, 0, 22], "mean_distance_from_an_empty_site_of_O_to_its_neighbours_Å": [1.855, 1.87, 1.885]}, "(+2/+1)_above_the_valence_band_eV": [3.387, 3.464, 3.538], "(+1/0)_above_the_valence_band_eV": [4.004, 4.051, 4.095]}, "biaxial_strain_on_(0 0 1)": {"strain_%": [-2.0, -1.0, 0.0, 1.0, 2.0], "stress_GPa": [-13.01, -6.29, 0.0, 5.88, 11.37], "volume_change_per_unit_strain": 1.52, "band_gap_eV": [8.594, 8.408, 8.17, 7.843, 7.519], "rise_of_the_valence_top_beyond_its_mean_slope_meV": [222, 88, 0, -2, -6], "charge_+2": {"change_in_formation_energy_meV": [287, 107, 0, 48, 73], "the_same_at_the_conduction_band_meV": [1135, 583, 0, -606, -1229], "mean_distance_from_an_empty_site_of_O_to_its_neighbours_Å": [2.118, 2.134, 2.151, 2.167, 2.184]}, "charge_+1": {"change_in_formation_energy_meV": [73, 20, 0, 52, 87], "the_same_at_the_conduction_band_meV": [497, 258, 0, -275, -564], "mean_distance_from_an_empty_site_of_O_to_its_neighbours_Å": [1.985, 2.002, 2.019, 2.036, 2.053]}, "charge_0": {"change_in_formation_energy_meV": [-81, -34, 0, 22, 33], "mean_distance_from_an_empty_site_of_O_to_its_neighbours_Å": [1.839, 1.854, 1.87, 1.886, 1.903]}, "(+2/+1)_above_the_valence_band_eV": [3.25, 3.377, 3.464, 3.468, 3.477], "(+1/0)_above_the_valence_band_eV": [3.897, 3.996, 4.051, 4.021, 3.997]}, "uniaxial_stress_along_[1 0 0]_unless_another_is_named": {"strain_%": [-1.0, 0.0, 1.0], "stress_GPa": [-4.3, 0.0, 4.23], "volume_change_per_unit_strain": 0.53, "band_gap_eV": [8.242, 8.17, 8.053], "rise_of_the_valence_top_beyond_its_mean_slope_meV": [40, 0, 0], "charge_+2": {"direction": ["[0 1 0]", null, "[1 0 0]"], "change_in_formation_energy_meV": [51, 0, 5], "the_same_at_the_conduction_band_meV": [195, 0, -229], "mean_distance_from_an_empty_site_of_O_to_its_neighbours_Å": [2.146, 2.151, 2.159]}, "charge_+1": {"direction": ["[0 1 0]", null, "[1 0 0]"], "change_in_formation_energy_meV": [10, 0, 5], "the_same_at_the_conduction_band_meV": [82, 0, -112], "mean_distance_from_an_empty_site_of_O_to_its_neighbours_Å": [2.013, 2.019, 2.026]}, "charge_0": {"direction": ["[0 1 0]", null, "[1 0 0]"], "change_in_formation_energy_meV": [-21, 0, -10], "mean_distance_from_an_empty_site_of_O_to_its_neighbours_Å": [1.865, 1.87, 1.876]}, "(+2/+1)_above_the_valence_band_eV": [3.423, 3.464, 3.464], "(+1/0)_above_the_valence_band_eV": [4.019, 4.051, 4.036]}}, "run_times": ["HSE06 relaxation and search for lower states of the perfect supercell, in the DFT code (190 atoms): 35 s on one H200.", "HSE06 relaxation and search for lower states, in the DFT code, 3 runs (189 atoms): 21 to 27 s each on one H200.", "HSE06 relaxations and searches for lower states under strain of the perfect supercell, in the DFT code (190 atoms): 43 s on one H100.", "HSE06 relaxations and searches for lower states under strain of the perfect supercell, in the DFT code, 3 runs (190 atoms): 38 to 74 s each on one H200.", "HSE06 relaxations and searches for lower states under strain, in the DFT code, 3 runs (189 atoms): 114 to 141 s each on one H200.", "DD-r²SCAN relaxation and search for lower states of the perfect supercell, in the DFT code (190 atoms): 36 s on one H200.", "DD-r²SCAN relaxation and search for lower states, in the DFT code, 3 runs (189 atoms): 31 to 42 s each on one H200.", "r²SCAN relaxation and search for lower states of the perfect supercell, in the DFT code (190 atoms): 118 s on 8 vCPUs (AMD EPYC).", "r²SCAN relaxation and search for lower states, in the DFT code, 3 runs (189 atoms): 77 to 229 s each on 8 vCPUs (AMD EPYC)."]}